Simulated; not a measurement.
{"material": "C2/m Sc₂Si₂O₇(010) on I-42d MgSiAs₂(110)", "family": "junctions of semiconductors and insulators", "design": {"substrate": "MgSiAs2", "film": "Sc2Si2O7", "fit": 1}, "method": "One abrupt interface between two stoichiometric slabs in vacuum, at 0 K, with the film strained to the substrate. Each crystal was relaxed beforehand in r²SCAN+rVV10 in VASP. The learned potential PET-MAD ranked its faces and endings, and with D3 chose the arrangement, and but for a ferromagnet set the film's thinning and inner displacements and each slab's far face, which DFT holds as they are. r²SCAN+rVV10 in our DFT code (PAW, 480 eV, dipole correction) relaxed up to 6 Å on each side of the interface, and the same atoms of each slab alone, for up to three pairs of endings. The values are those of the pair with the highest work of separation less what its two cuts cost in the potential. Band edges are those of the unstrained bulk crystals in HSE06, plus any spin–orbit shift from r²SCAN in VASP, lined up by the atoms' potentials in each slab's middle, and followed to the interface along any field there.", "check_against_measurements": {"summary": "The valence offsets were compared with published measurements on 103 pairs, whatever face was measured, and the conduction offsets on 40, many of them derived from measured gaps. They were 0.91 and 0.93 eV off (root mean square). Half of the valence offsets were within 0.38 eV, but 19 missed by over 1 eV, and the worst by 3.9 eV. Sorted afterwards, those with a face that is said to be made neutral by a partly filled plane, or with a warning of a field, did no better than predicting no change, and those with a gap of over 6 eV were about 1.2 eV off. The work and the dipole are unchecked. About a fifth of the library was added after this comparison: most of its magnets, ordered alloys and semimetals, every crystal of over 24 atoms, and those with Pr, Nd or a noble gas.", "properties": {"valence offset": {"bar": "missed, with a mean error in a change of 0.92 eV, against a bar of 0.35 and 1.76 for predicting no change", "least_change_taken_as_resolved": "0.95 eV"}, "conduction offset": {"bar": "missed, with a mean error in a change of 0.70 eV, against a bar of 0.35 and 1.42 for predicting no change", "least_change_taken_as_resolved": "0.95 eV"}}}, "known_limit": "Our DFT code often warns that a k-mesh, which is shifted off Γ, lacks the crystal's symmetry. For 107 bulk crystals with that warning, the HSE06 gaps were within 0.1 eV of VASP's. Its effect on the slabs is untested.", "warnings": ["Nothing tests whether the two crystals would react, or whether this interface could be grown. Other faces, endings or oxygen contents can give very different values."], "caution": "Some of these results are doubtful; see the notes after them.", "substrate": {"formula": "MgSiAs2", "space_group": "I-42d", "lattice_lengths_A": [5.901, 5.901, 10.67], "face": "(110)", "cells_in_the_ending": 1, "outer_planes_before_relaxing": "MgSiAs, As at 0.3 Å, MgSiAs at 2.2 Å, As at 2.4 Å", "hse06_gap_eV": 1.76, "spin_orbit_coupling_included": true, "bare_ionisation_energy_eV": 5.51, "bare_electron_affinity_eV": 3.75}, "film": {"formula": "Sc2Si2O7", "space_group": "C2/m", "lattice_lengths_A": [6.513, 8.496, 4.681], "face": "(010)", "cells_in_the_ending": 1, "outer_planes_before_relaxing": "ScO₂, Si₂O₃ at 1.6 Å, ScO₂ at 3.1 Å", "hse06_gap_eV": 6.39, "spin_orbit_coupling_included": false, "bare_ionisation_energy_eV": 7.25, "bare_electron_affinity_eV": 0.86}, "fit": "3 cells of Sc₂Si₂O₇(010) on 2 of MgSiAs₂(110), with [100] along [1-11], in 89.0 Å² and 253 atoms; the film is strained by +4.0% and −4.0% in the plane and +0.5% along its normal", "values": {"valence_offset_eV": -3.59, "conduction_offset_eV": 1.04, "work_of_separation_J_per_m2": 0.87, "shortest_distance_across_A": 1.99, "interface_dipole_eV": -1.86, "alignment": "straddling (type I), with the lower conduction edge in MgSiAs₂ and the higher valence edge in MgSiAs₂"}, "standard_errors": {}, "definitions": {"valence_offset_eV": "The film's valence edge less the substrate's.", "conduction_offset_eV": "The film's conduction edge less the substrate's.", "work_of_separation_J_per_m2": "The energy to part the interface into two relaxed slabs, with the film still strained.", "shortest_distance_across_A": "The shortest distance between an atom of the substrate and one of the film.", "interface_dipole_eV": "How far joining raises the film's levels against the substrate's, from where a common vacuum level puts them."}, "search": ["the learned potential PET-MAD, with D3's dispersion, relaxed 32 placings, and has a work of separation of 0.90 J/m² for this one", "MgSiAs₂ ends, before relaxing and in one cell of its face, in MgSiAs, As at 0.3 Å, MgSiAs at 2.2 Å, As at 2.4 Å", "Sc₂Si₂O₇ ends, before relaxing and in one cell of its face, in ScO₂, Si₂O₃ at 1.6 Å, ScO₂ at 3.1 Å"], "other_endings": [], "bonding": "shortest distance across 1.99 Å (O–Mg, the film's atom first); contacts within 1.17 times their covalent radii and 0.7 Å of both atoms' shortest: O–Mg 4.5 per nm² at 1.99–2.04 Å, Sc–As 4.5 per nm² at 2.70–3.21 Å, Sc–Si 2.2 per nm² at 3.06–3.24 Å", "structure": {"cell_A": [[6.773, 0.0, 0.0], [-3.263, 13.147, 0.0], [0.0, 0.0, 57.6]], "symbols": "As Mg Si As As Mg Si As As Mg Si As As Mg Si As As Mg Si As As Mg Si As As Mg Si As As Mg Si As As Mg Si As As Mg Si As As Mg Si As As Mg Si As As Mg Si As As Mg Si As As Mg Si As As Mg Si As As Mg Si As As Mg Si As As Mg Si As As Mg Si As As Mg Si As As Mg Si As Sc O O Si Si O O O O O Sc Sc O O Si Si O O O O O Sc Sc O O Si Si O O O O O Sc Sc O O Si Si O O O O O Sc Sc O O Si Si O O O O O Sc Sc O O Si Si O O O O O Sc Sc O O Si Si O O O O O Sc Sc O O Si Si O O O O O Sc Sc O O Si Si O O O O O Sc Sc O O Si Si O O O O O Sc Sc O O Si Si O O O O O Sc Sc O O Si Si O O O O O Sc Sc O O Si Si O O O O O Sc Sc O O Si Si O O O O O Sc Sc O O Si Si O O O O O Sc", "substrate_atoms": 88, "positions_from_the_learned_potential_A": [[2.39, 0.63, 7.02], [2.84, 3.06, 7.8], [-2.77, 13.02, 7.89], [5.25, 4.17, 7.45], [5.78, 0.91, 9.34], [3.32, 0.01, 9.43], [-0.79, 3.27, 9.51], [1.44, 4.01, 9.74], [4.84, 3.98, 11.47], [3.49, 13.14, 11.62], [2.59, 3.29, 11.65], [2.43, 0.93, 11.76], [1.61, 4.23, 13.56], [-0.82, 3.29, 13.71], [3.39, -0.0, 13.71], [5.63, 0.7, 13.86], [2.24, 0.7, 15.65], [2.57, 3.29, 15.8], [0.0, 0.0, 15.8], [5.0, 4.23, 15.95], [5.81, 0.94, 17.73], [1.75, 6.57, 17.88], [-0.82, 3.29, 17.88], [1.43, 3.99, 18.03], [4.81, 3.99, 19.82], [0.0, 0.0, 19.97], [2.57, 3.29, 19.97], [2.43, 0.94, 20.12], [1.61, 4.23, 21.9], [-0.82, 3.29, 22.05], [3.39, -0.0, 22.05], [5.63, 0.7, 22.21], [2.29, 0.59, 24.04], [2.69, 3.17, 24.04], [3.49, 13.13, 24.18], [5.06, 4.26, 24.3], [5.95, 0.87, 26.18], [1.98, 6.48, 25.85], [-0.7, 3.2, 26.16], [1.54, 3.99, 26.24], [5.04, 3.83, 28.21], [0.11, 2.03, 29.46], [2.96, 2.82, 27.62], [2.31, 0.84, 28.43], [0.76, 7.2, 7.02], [1.21, 9.64, 7.8], [-1.13, 6.44, 7.89], [3.62, 10.74, 7.45], [4.15, 7.48, 9.34], [1.69, 6.58, 9.43], [-2.43, 9.84, 9.51], [-0.2, 10.58, 9.74], [3.21, 10.55, 11.47], [5.12, 6.57, 11.62], [0.96, 9.86, 11.65], [0.8, 7.51, 11.76], [-0.02, 10.8, 13.56], [-2.45, 9.86, 13.71], [1.75, 6.57, 13.71], [4.0, 7.28, 13.86], [0.61, 7.28, 15.65], [0.94, 9.86, 15.8], [-1.63, 6.57, 15.8], [3.37, 10.8, 15.95], [4.18, 7.51, 17.73], [0.12, 13.15, 17.88], [-2.45, 9.86, 17.88], [-0.2, 10.56, 18.03], [3.18, 10.56, 19.82], [-1.63, 6.57, 19.97], [0.94, 9.86, 19.97], [0.8, 7.51, 20.12], [-0.02, 10.8, 21.9], [-2.45, 9.86, 22.05], [1.75, 6.57, 22.05], [4.0, 7.28, 22.21], [0.58, 7.36, 23.91], [0.78, 9.95, 24.22], [-1.64, 6.63, 24.2], [3.24, 10.77, 24.23], [4.31, 7.41, 26.28], [0.28, 13.0, 26.31], [4.03, 9.77, 26.21], [-0.55, 10.52, 26.48], [2.55, 10.86, 27.75], [-1.02, 6.39, 29.57], [0.94, 9.27, 27.68], [1.02, 7.03, 28.12], [2.31, 6.54, 50.51], [0.55, 7.56, 50.58], [2.99, 9.91, 50.58], [3.6, 9.19, 49.27], [-0.06, 8.27, 49.27], [-1.62, 8.73, 49.41], [2.82, 7.75, 49.05], [0.71, 9.71, 49.05], [3.34, 10.04, 47.89], [0.2, 7.42, 47.89], [2.31, 6.54, 47.47], [-1.08, 6.54, 46.53], [3.66, 7.44, 46.2], [-0.13, 10.02, 46.2], [0.19, 9.15, 44.87], [3.34, 8.32, 44.87], [1.77, 8.74, 44.87], [-0.63, 7.75, 44.87], [4.17, 9.71, 44.87], [-0.13, 10.0, 43.53], [3.66, 7.46, 43.53], [-1.08, 6.54, 43.24], [2.31, 6.54, 42.23], [0.28, 7.46, 41.94], [3.26, 10.0, 41.94], [3.58, 9.15, 40.6], [-0.05, 8.32, 40.6], [-1.62, 8.74, 40.6], [2.75, 7.75, 40.6], [0.78, 9.71, 40.6], [3.26, 10.0, 39.26], [0.28, 7.46, 39.26], [2.31, 6.54, 38.97], [-1.08, 6.54, 37.96], [3.66, 7.46, 37.67], [-0.13, 10.0, 37.67], [0.19, 9.15, 36.33], [3.34, 8.32, 36.33], [1.77, 8.74, 36.33], [-0.63, 7.75, 36.33], [4.17, 9.71, 36.33], [-0.13, 10.03, 35.0], [3.65, 7.43, 35.0], [-1.09, 6.54, 34.72], [2.31, 6.49, 33.76], [0.3, 7.47, 33.5], [3.22, 10.03, 33.44], [3.56, 9.16, 32.11], [-0.11, 8.31, 32.17], [-1.66, 8.72, 32.23], [2.73, 7.74, 32.19], [0.74, 9.69, 32.1], [3.12, 9.82, 30.72], [0.18, 7.36, 30.88], [2.2, 6.69, 30.62], [1.22, 10.92, 50.51], [-0.54, 11.94, 50.58], [5.16, 1.14, 50.58], [5.77, 0.43, 49.27], [-1.15, 12.65, 49.27], [-2.71, 13.11, 49.41], [1.74, 12.13, 49.05], [2.88, 0.95, 49.05], [5.51, 1.27, 47.89], [-0.89, 11.81, 47.89], [1.22, 10.92, 47.47], [-2.16, 10.92, 46.53], [2.58, 11.82, 46.2], [2.04, 1.26, 46.2], [2.37, 0.38, 44.87], [2.25, 12.7, 44.87], [0.68, 13.12, 44.87], [-1.72, 12.13, 44.87], [6.35, 0.95, 44.87], [2.05, 1.24, 43.53], [2.57, 11.84, 43.53], [-2.16, 10.92, 43.24], [1.22, 10.92, 42.23], [-0.81, 11.84, 41.94], [5.43, 1.24, 41.94], [5.76, 0.38, 40.6], [-1.13, 12.7, 40.6], [-2.71, 13.12, 40.6], [1.66, 12.13, 40.6], [2.96, 0.95, 40.6], [5.43, 1.24, 39.26], [-0.81, 11.84, 39.26], [1.22, 10.92, 38.97], [-2.16, 10.92, 37.96], [2.57, 11.84, 37.67], [2.04, 1.24, 37.67], [2.37, 0.38, 36.33], [2.25, 12.7, 36.33], [0.68, 13.12, 36.33], [-1.72, 12.13, 36.33], [6.35, 0.95, 36.33], [2.07, 1.26, 34.98], [2.58, 11.87, 34.98], [-2.15, 10.93, 34.69], [1.23, 10.94, 33.72], [-0.82, 11.82, 33.33], [5.57, 1.28, 33.28], [5.9, 0.38, 31.97], [-1.02, 12.6, 31.9], [-2.58, 13.11, 31.79], [1.83, 12.12, 32.07], [3.03, 0.92, 32.05], [5.48, 1.21, 30.6], [-0.45, 11.79, 30.65], [1.38, 10.86, 30.56], [3.4, 2.16, 50.51], [1.63, 3.17, 50.58], [4.08, 5.52, 50.58], [4.69, 4.81, 49.27], [1.02, 3.89, 49.27], [-0.53, 4.35, 49.41], [3.91, 3.37, 49.05], [1.8, 5.33, 49.05], [4.42, 5.66, 47.89], [1.29, 3.04, 47.89], [3.4, 2.16, 47.47], [0.01, 2.16, 46.53], [4.75, 3.06, 46.2], [0.95, 5.64, 46.2], [1.28, 4.76, 44.87], [4.43, 3.93, 44.87], [2.85, 4.35, 44.87], [0.45, 3.37, 44.87], [5.26, 5.33, 44.87], [0.96, 5.62, 43.53], [4.75, 3.08, 43.53], [0.01, 2.16, 43.24], [3.4, 2.16, 42.23], [1.36, 3.08, 41.94], [4.34, 5.62, 41.94], [4.67, 4.76, 40.6], [1.04, 3.93, 40.6], [-0.53, 4.35, 40.6], [3.84, 3.37, 40.6], [1.87, 5.33, 40.6], [4.34, 5.62, 39.26], [1.36, 3.08, 39.26], [3.4, 2.16, 38.97], [0.01, 2.16, 37.96], [4.75, 3.08, 37.67], [0.96, 5.62, 37.67], [1.28, 4.76, 36.33], [4.43, 3.93, 36.33], [2.85, 4.35, 36.33], [0.45, 3.37, 36.33], [5.26, 5.33, 36.33], [0.94, 5.58, 34.98], [4.73, 3.07, 34.97], [0.03, 2.16, 34.7], [3.39, 2.18, 33.66], [1.31, 3.07, 33.3], [4.38, 5.63, 33.34], [4.65, 4.86, 31.95], [1.0, 3.91, 31.93], [-0.55, 4.44, 31.77], [3.87, 3.42, 31.98], [1.84, 5.31, 32.02], [4.22, 5.8, 30.65], [1.4, 3.05, 30.6], [3.54, 2.06, 30.5]], "relaxed_positions_A": [[2.39, 0.63, 7.02], [2.84, 3.06, 7.8], [-2.77, 13.02, 7.89], [5.25, 4.17, 7.45], [5.78, 0.91, 9.34], [3.32, 0.01, 9.43], [-0.79, 3.27, 9.51], [1.44, 4.01, 9.74], [4.84, 3.98, 11.47], [3.49, 13.14, 11.62], [2.59, 3.29, 11.65], [2.43, 0.93, 11.76], [1.61, 4.23, 13.56], [-0.82, 3.29, 13.71], [3.39, 0.0, 13.71], [5.63, 0.7, 13.86], [2.24, 0.7, 15.65], [2.57, 3.29, 15.8], [0.0, 0.0, 15.8], [5.0, 4.23, 15.95], [5.81, 0.94, 17.73], [1.75, 6.57, 17.88], [-0.82, 3.29, 17.88], [1.43, 3.99, 18.03], [4.81, 3.99, 19.82], [0.0, 0.0, 19.97], [2.57, 3.29, 19.97], [2.43, 0.94, 20.12], [1.61, 4.23, 21.9], [-0.82, 3.29, 22.05], [3.39, 0.0, 22.05], [5.63, 0.7, 22.21], [2.27, 0.59, 24.04], [2.68, 3.18, 24.04], [3.49, 13.11, 24.17], [5.05, 4.26, 24.31], [5.95, 0.87, 26.2], [2.02, 6.53, 25.83], [-0.72, 3.19, 26.14], [1.52, 4.03, 26.28], [5.0, 3.82, 28.2], [0.1, 2.06, 29.46], [2.93, 2.81, 27.57], [2.28, 0.84, 28.44], [0.76, 7.2, 7.02], [1.21, 9.64, 7.8], [-1.13, 6.44, 7.89], [3.62, 10.74, 7.45], [4.15, 7.48, 9.34], [1.69, 6.58, 9.43], [-2.43, 9.84, 9.51], [-0.2, 10.58, 9.74], [3.21, 10.55, 11.47], [5.12, 6.57, 11.62], [0.96, 9.86, 11.65], [0.8, 7.51, 11.76], [-0.02, 10.8, 13.56], [-2.45, 9.86, 13.71], [1.75, 6.57, 13.71], [4.0, 7.28, 13.86], [0.61, 7.28, 15.65], [0.94, 9.86, 15.8], [-1.63, 6.57, 15.8], [3.37, 10.8, 15.95], [4.18, 7.51, 17.73], [0.12, 13.15, 17.88], [-2.45, 9.86, 17.88], [-0.2, 10.56, 18.03], [3.18, 10.56, 19.82], [-1.63, 6.57, 19.97], [0.94, 9.86, 19.97], [0.8, 7.51, 20.12], [-0.02, 10.8, 21.9], [-2.45, 9.86, 22.05], [1.75, 6.57, 22.05], [4.0, 7.28, 22.21], [0.58, 7.36, 23.91], [0.8, 9.94, 24.2], [-1.63, 6.63, 24.2], [3.26, 10.75, 24.26], [4.36, 7.4, 26.3], [0.27, 13.03, 26.29], [4.07, 9.76, 26.26], [-0.52, 10.54, 26.46], [2.55, 10.9, 27.72], [-1.05, 6.44, 29.49], [0.93, 9.31, 27.71], [1.09, 7.09, 28.13], [2.31, 6.54, 50.51], [0.55, 7.55, 50.58], [2.99, 9.9, 50.57], [3.6, 9.19, 49.26], [-0.06, 8.27, 49.26], [-1.62, 8.73, 49.41], [2.83, 7.75, 49.04], [0.71, 9.71, 49.04], [3.34, 10.03, 47.88], [0.2, 7.42, 47.89], [2.31, 6.53, 47.46], [-1.07, 6.54, 46.52], [3.66, 7.44, 46.19], [-0.13, 10.02, 46.19], [0.19, 9.14, 44.86], [3.34, 8.31, 44.86], [1.77, 8.73, 44.86], [-0.63, 7.75, 44.86], [4.17, 9.71, 44.86], [-0.13, 10.0, 43.52], [3.66, 7.46, 43.52], [-1.07, 6.54, 43.23], [2.31, 6.54, 42.22], [0.28, 7.46, 41.93], [3.26, 10.0, 41.93], [3.58, 9.14, 40.59], [-0.05, 8.31, 40.59], [-1.62, 8.73, 40.59], [2.75, 7.75, 40.59], [0.78, 9.71, 40.59], [3.26, 10.0, 39.25], [0.28, 7.46, 39.25], [2.31, 6.54, 38.96], [-1.07, 6.54, 37.95], [3.66, 7.46, 37.66], [-0.13, 10.0, 37.66], [0.19, 9.14, 36.32], [3.34, 8.31, 36.32], [1.77, 8.73, 36.32], [-0.63, 7.75, 36.32], [4.17, 9.71, 36.32], [-0.13, 10.02, 34.99], [3.66, 7.42, 35.0], [-1.09, 6.54, 34.7], [2.31, 6.49, 33.74], [0.3, 7.47, 33.5], [3.22, 10.02, 33.44], [3.55, 9.16, 32.1], [-0.11, 8.29, 32.15], [-1.67, 8.71, 32.24], [2.72, 7.74, 32.18], [0.74, 9.67, 32.09], [3.11, 9.84, 30.73], [0.16, 7.33, 30.87], [2.23, 6.68, 30.6], [1.23, 10.92, 50.51], [-0.54, 11.94, 50.58], [5.16, 1.14, 50.57], [5.78, 0.42, 49.26], [-1.15, 12.65, 49.26], [-2.71, 13.11, 49.41], [1.74, 12.13, 49.04], [2.88, 0.94, 49.04], [5.51, 1.27, 47.88], [-0.89, 11.8, 47.89], [1.22, 10.92, 47.46], [-2.16, 10.92, 46.52], [2.58, 11.82, 46.19], [2.04, 1.25, 46.19], [2.37, 0.38, 44.86], [2.25, 12.7, 44.86], [0.68, 13.12, 44.86], [-1.72, 12.13, 44.86], [6.35, 0.94, 44.86], [2.05, 1.23, 43.52], [2.58, 11.84, 43.52], [-2.16, 10.92, 43.23], [1.22, 10.92, 42.22], [-0.81, 11.84, 41.93], [5.43, 1.23, 41.93], [5.76, 0.38, 40.59], [-1.13, 12.7, 40.59], [-2.71, 13.12, 40.59], [1.67, 12.13, 40.59], [2.96, 0.94, 40.59], [5.43, 1.23, 39.25], [-0.81, 11.84, 39.25], [1.22, 10.92, 38.96], [-2.16, 10.92, 37.95], [2.58, 11.84, 37.66], [2.05, 1.23, 37.66], [2.37, 0.38, 36.32], [2.25, 12.7, 36.32], [0.68, 13.12, 36.32], [-1.72, 12.13, 36.32], [6.35, 0.94, 36.32], [2.07, 1.26, 34.97], [2.58, 11.86, 34.98], [-2.14, 10.93, 34.67], [1.23, 10.93, 33.7], [-0.8, 11.83, 33.34], [5.56, 1.27, 33.3], [5.9, 0.37, 31.98], [-1.02, 12.61, 31.92], [-2.58, 13.11, 31.84], [1.83, 12.11, 32.06], [3.04, 0.92, 32.04], [5.49, 1.21, 30.62], [-0.47, 11.78, 30.67], [1.34, 10.86, 30.53], [3.4, 2.15, 50.51], [1.64, 3.17, 50.58], [4.08, 5.52, 50.57], [4.69, 4.81, 49.26], [1.02, 3.88, 49.26], [-0.53, 4.34, 49.41], [3.91, 3.36, 49.04], [1.8, 5.33, 49.04], [4.42, 5.65, 47.88], [1.29, 3.04, 47.89], [3.4, 2.15, 47.46], [0.01, 2.15, 46.52], [4.75, 3.06, 46.19], [0.95, 5.64, 46.19], [1.28, 4.76, 44.86], [4.43, 3.93, 44.86], [2.86, 4.35, 44.86], [0.45, 3.37, 44.86], [5.26, 5.32, 44.86], [0.96, 5.62, 43.52], [4.75, 3.08, 43.52], [0.01, 2.15, 43.23], [3.4, 2.15, 42.22], [1.36, 3.07, 41.93], [4.34, 5.62, 41.93], [4.67, 4.76, 40.59], [1.04, 3.93, 40.59], [-0.53, 4.35, 40.59], [3.84, 3.37, 40.59], [1.87, 5.32, 40.59], [4.35, 5.62, 39.25], [1.37, 3.08, 39.25], [3.4, 2.15, 38.96], [0.01, 2.15, 37.95], [4.75, 3.07, 37.66], [0.96, 5.62, 37.66], [1.28, 4.76, 36.32], [4.43, 3.93, 36.32], [2.86, 4.35, 36.32], [0.45, 3.37, 36.32], [5.26, 5.32, 36.32], [0.94, 5.59, 34.98], [4.74, 3.06, 34.97], [0.03, 2.15, 34.68], [3.4, 2.18, 33.64], [1.32, 3.07, 33.3], [4.38, 5.63, 33.34], [4.66, 4.86, 31.94], [1.01, 3.91, 31.93], [-0.54, 4.42, 31.8], [3.86, 3.43, 31.97], [1.85, 5.31, 32.02], [4.23, 5.81, 30.66], [1.41, 3.06, 30.6], [3.56, 2.06, 30.48]], "largest_force_eV_per_A": 0.076}, "notes_on_the_results": {"warnings": ["The interface has rearranged, moving an atom of Mg in MgSiAs₂ by 2.4 Å. The work includes that, and another search could end elsewhere."]}, "run_times": ["structure search with the learned potential PET-MAD and D3 (253 atoms): 752 s on 16 vCPUs (AMD EPYC).", "r²SCAN+rVV10 potentials and edges of a bulk crystal in our DFT code, 2 runs (8 to 11 atoms): 5 to 14 s each on 16 vCPUs (AMD EPYC, Intel Xeon).", "HSE06 band edges of a bulk crystal in our DFT code, 2 runs (8 to 11 atoms): 7 to 16 s each on 16 vCPUs (AMD EPYC).", "r²SCAN+rVV10 relaxation of a slab in our DFT code, 3 runs (88 to 253 atoms): 136 to 2,287 s each on 16 vCPUs (AMD EPYC, Intel Xeon).", "r²SCAN+rVV10 single point of a slab in our DFT code, 3 runs (88 to 253 atoms): 77 to 360 s each on 16 vCPUs (AMD EPYC, Intel Xeon)."]}